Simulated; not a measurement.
{"property": "segregation of a dopant, solute or vacancy to a planar fault", "host": "C", "host_structure": "diamond-cubic", "fault": "coherent twin boundary on (1 1 1)", "guest": "As on a site of C, at a charge of +1", "series": ["Guests on sites of C at the coherent twin boundary on (1 1 1) in diamond-cubic C"], "definition": "A segregation energy is that of the cell with the guest at a site, less that with it at the reference, 9.0 Å from the fault's middle. A negative one means that the fault binds the guest. The cell has a uniform background of opposite charge, and no free carriers. The record is for this charge alone, which needn't be the stable one.", "method": "r²SCAN, with plane waves and PAW, in a fixed periodic cell of 432 sites, in which the faults lie 19 Å apart and the guest 8.7 Å from its images. The learned potential PET-MAD, which knows no charge, relaxed 24 starts, with the guest or its neighbours pushed off each site. r²SCAN relaxed every atom, from each ideal site, shaken and without symmetry. The plane waves faded out smoothly about a cutoff of 390 eV, with Gaussian smearing of 0.01 eV, and energies are taken to zero width. The k-mesh was 3×3×1, shifted off Γ. The DFT code's search for lower electronic states ran on each final structure, and included magnetic ones. HSE06 and PBEsol repeated the main sites as single points on r²SCAN's structures, at 390 and 390 eV. The structures were scaled by 0.998 for PBEsol, which brings the pure host to that functional's own volume. There is no spin–orbit coupling, and no vibration or temperature. Neighbours are listed out to 1.88 Å, or to 1.22 times the nearest one's distance if that is more.", "known_errors": "No segregation energy has been checked against a measurement. Wider or longer cells moved ten guests' energies by 0.003 eV (3%) on average, and at most by 0.019. A search with about three times the starts, and harder shakes, changed one of 32 cases drawn at random by over 0.01 eV: an interstitial H, by 0.08. None of those guests had a lone pair.", "segregation_energy_on_the_site_nearest_the_fault's_middle_eV": {"r2SCAN": -0.285, "HSE06": -0.271, "PBEsol": -0.279}, "agreement": "The methods agree on the sign. They span 0.014, or 5% of their mean size.", "sites": [{"height_ang": -0.78, "segregation_energy_eV": {"r2SCAN": -0.285, "HSE06": -0.271, "PBEsol": -0.279}, "r2SCAN": {"without_the_guest": {"stacking": "hexagonal", "neighbours_ang": "3 C at 1.543, 1 C at 1.565", "bader_charge_e": -0.01}, "neighbours_ang": "3 C at 1.766, 1 C at 1.779", "move_off_the_site_ang": 0.01, "bader_charge_e": 1.69, "gap_on_a_mesh_that_misses_the_band_edges_eV": 3.17}}, {"height_ang": -1.3, "segregation_energy_eV": {"r2SCAN": -0.161, "HSE06": -0.155, "PBEsol": -0.152}, "r2SCAN": {"without_the_guest": {"stacking": "cubic", "neighbours_ang": "4 C at 1.542", "bader_charge_e": 0.01}, "neighbours_ang": "4 C at 1.766", "move_off_the_site_ang": 0.0, "bader_charge_e": 1.73, "gap_on_a_mesh_that_misses_the_band_edges_eV": 3.2}}, {"height_ang": -2.84, "segregation_energy_eV": {"r2SCAN": 0.008}, "r2SCAN": {"without_the_guest": {"stacking": "cubic", "neighbours_ang": "4 C at 1.541", "bader_charge_e": 0.0}, "neighbours_ang": "4 C at 1.762", "move_off_the_site_ang": 0.0, "bader_charge_e": 1.73, "gap_on_a_mesh_that_misses_the_band_edges_eV": 3.17}}, {"height_ang": -3.35, "segregation_energy_eV": {"r2SCAN": -0.004}, "r2SCAN": {"without_the_guest": {"stacking": "cubic", "neighbours_ang": "4 C at 1.542", "bader_charge_e": 0.0}, "neighbours_ang": "4 C at 1.763", "move_off_the_site_ang": 0.0, "bader_charge_e": 1.72, "gap_on_a_mesh_that_misses_the_band_edges_eV": 3.15}}, {"height_ang": -7.46, "segregation_energy_eV": {"r2SCAN": 0.0}, "r2SCAN": {"without_the_guest": {"stacking": "cubic", "neighbours_ang": "4 C at 1.541", "bader_charge_e": 0.0}, "neighbours_ang": "4 C at 1.763", "move_off_the_site_ang": 0.0, "bader_charge_e": 1.72, "gap_on_a_mesh_that_misses_the_band_edges_eV": 3.11}}, {"height_ang": -9.01, "role": "the reference", "stands_at_eV": 0.0, "r2SCAN": {"without_the_guest": {"stacking": "cubic", "neighbours_ang": "4 C at 1.541", "bader_charge_e": 0.0}, "neighbours_ang": "4 C at 1.763", "move_off_the_site_ang": 0.0, "bader_charge_e": 1.72, "gap_on_a_mesh_that_misses_the_band_edges_eV": 3.11}}], "clean_fault_r2SCAN": {"energy_mJ_per_m2": 122, "expansion_along_the_normal_ang": 0.028, "volume_for_each_site_ang3": 5.65}, "perfect_crystal_r2SCAN": {"space_group": "Fd-3m (227)", "unstrained_cell_to_which_the_indices_refer": {"a_ang": 3.56, "b_ang": 3.56, "c_ang": 3.56, "alpha": 90.0, "beta": 90.0, "gamma": 90.0}, "bulk_modulus_at_fixed_shape_and_sites_GPa": 452, "unstrained_gap_eV": 4.36}, "structures_r2SCAN": {"about": "The atoms are those nearest the guest, in Å from it, with z along the fault's normal.", "cell_ang": [[7.551, -4.36, 0.0], [0.0, 8.72, 0.0], [0.0, 0.0, 37.051]], "at_a_height_of_-0.78_ang": ["As 0.000 0.000 0.000", "C -1.436 0.829 -0.607", "C 0.000 -1.658 -0.607", "C 1.436 0.829 -0.607", "C 0.000 0.000 1.779", "C 1.298 2.222 -0.021", "C 2.573 0.013 -0.021", "C -1.275 -2.235 -0.021", "C 1.275 -2.235 -0.021", "C -2.573 0.013 -0.021", "C -1.298 2.222 -0.021", "C -1.294 0.747 -2.123", "C 0.000 -1.494 -2.123", "C 1.294 0.747 -2.123", "C -1.281 0.740 2.135", "C 0.000 -1.480 2.135", "C 1.281 0.740 2.135"], "at_the_reference": ["As 0.000 0.000 0.000", "C 1.436 0.829 -0.596", "C 0.000 -1.658 -0.596", "C -1.436 0.829 -0.596", "C 0.000 0.000 1.766", "C 1.295 2.223 -0.010", "C 2.573 0.010 -0.010", "C -1.278 -2.233 -0.010", "C 1.277 -2.233 -0.010", "C -2.573 0.010 -0.010", "C -1.295 2.223 -0.010", "C -1.281 -0.740 2.118", "C 1.281 -0.740 2.118", "C 0.000 1.479 2.118", "C 1.295 0.748 -2.113", "C 0.000 -1.495 -2.113", "C -1.295 0.748 -2.113"]}, "run_times": ["r²SCAN relaxation of the perfect crystal, in the DFT code (2 atoms): 6 s on 8 vCPUs (AMD EPYC).", "r²SCAN relaxation of a fault, with single points of it and of the perfect crystal, in the DFT code (36 atoms): 49 s on 16 vCPUs (AMD EPYC).", "a search of a guest's sites and forms on the learned potential PET-MAD (432 atoms): 468 s on 32 vCPUs (AMD EPYC).", "r²SCAN runs of the wide cell without a guest, in the DFT code, 2 runs (432 atoms): 35 to 302 s each on 16 vCPUs (AMD EPYC, Intel Xeon).", "r²SCAN relaxation and single point of a guest at one site, in the DFT code, 6 runs (432 atoms): 417 to 1,394 s each on 16 vCPUs (AMD EPYC, AMD EPYC 9R45, Intel Xeon, Intel Xeon 6975P-C).", "HSE06 single points on r²SCAN's structures, in the DFT code (432 atoms): 112 s on one H100.", "PBEsol search for the perfect crystal's volume, in the DFT code (2 atoms): 3 s on 8 vCPUs (AMD EPYC).", "PBEsol single points on r²SCAN's structures, in the DFT code, 3 runs (432 atoms): 355 to 874 s each on 16 vCPUs (Intel Xeon, Intel Xeon 6975P-C)."]}